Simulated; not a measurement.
{"formula": "Pt5Be4Zn", "space_group": "P4/mmm", "property": "Bader charges", "method": {"name": "r²SCAN, with Bader's analysis of the density", "program": "our DFT code", "known_error": "In our tests on over 100 crystals, our DFT code's and VASP's mean charges of an element differed by 0.01 e in the median, and by about 0.3 e at most, in perchlorates, where our DFT code's match a calculation with all the electrons."}, "notes": ["Sites are numbered by element in the order of the structure's list, and are given only where an element's atoms differ by 0.05 e or more.", "A Bader charge is not an oxidation state: in a salt it's usually smaller, and in an alloy it also counts how the atoms share the space.", "Our own script averages the atoms' charges, and gives any maximum of the density on a bond between two like atoms of a non-metal or metalloid to those atoms.", "Electrons between the atoms, as in an electride, count as an atom's unless the density has a maximum there.", "The values leave out spin–orbit coupling."], "structure": {"cell": {"a": 2.79, "c": 15.309}, "sites": [["Pt", "1a", 0, 0, 0], ["Pt", "2g", 0, 0, 0.1878], ["Pt", "2g", 0, 0, 0.3776], ["Be", "2h", 0.5, 0.5, 0.0957], ["Be", "2h", 0.5, 0.5, 0.2881], ["Zn", "1d", 0.5, 0.5, 0.5]], "relaxed_in": "r²SCAN", "starting_structure": "a guess, made by putting other elements into another crystal's structure, and relaxing or resizing it with learned potentials"}, "values": {"mean_charges_e": {"Pt": -1.44, "Be": 1.64, "Zn": 0.63}, "charges_of_unlike_sites_e": {"Pt1": -1.57, "Pt2": -1.57, "Pt3": -1.23}, "mean_basin_volumes_Å3": {"Pt": 20.2, "Be": 1.9, "Zn": 10.6}}, "ground_state": {"method": "r²SCAN", "program": "our DFT code", "energy_above_hull_meV_per_atom": 0, "magnetic_order": "none"}, "run_times": {"this_property": ["Our DFT code, r²SCAN single point with Bader charges (10 atoms, 784 k-points): 26 s on 4 vCPUs (Intel Xeon)."]}}